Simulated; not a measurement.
{"material": "Pm-3m ZrRh₃(100) on P6₃/mmc CuAlO₂(10-10)", "family": "metals on semiconductors and insulators", "design": {"substrate": "CuAlO2 P6_3/mmc", "film": "ZrRh3", "fit": 1}, "method": "One abrupt interface between two stoichiometric slabs in vacuum, at 0 K, with the film strained to the substrate. Indices are on the axes of each space group's standard setting. Each crystal was relaxed beforehand in r²SCAN+rVV10 in VASP. The learned potential PET-MAD ranked its faces and endings, and with D3 chose the arrangement, and but for magnetic metals and some other magnets set the film's thinning and inner displacements and each slab's far face, which DFT holds as they are. r²SCAN+rVV10 in our DFT code (PAW, 480 eV, dipole correction) relaxed up to 6 Å on each side of the interface, and the same atoms of each slab alone, for up to three pairs of endings. The values are those of the pair with the highest work of separation less the cost of its two cuts, which is the potential's less what the bare slabs gain in DFT. Band edges are those of the unstrained bulk crystals in HSE06, plus any spin–orbit shift from r²SCAN in VASP, lined up by the atoms' potentials in each slab's middle, and followed to the interface along any field there.", "check_against_measurements": {"summary": "The barriers were compared with published measurements on 249 pairs, whatever face was measured and with a pair's two barriers related by its measured gap, and were 0.45 eV off for electrons and 0.53 for holes (root mean square), with the largest misses on wide gaps. Their differences between two substrates under one metal beat predicting none, though for electrons only narrowly without the gaps of over 5 eV, but those between two metals on one substrate didn't: they were 0.44 eV off against 0.38, though 70% of those measured at 0.2 eV or more had the right sign. The works were compared with those of 62 pairs, mostly from liquid drops on ceramics or glass and then raised by 28% (the median by which the solid metals' calculated surface energies exceed their liquids' measured surface tensions), and were 0.76 J/m² too high on average, most of all on nitrides, SiC and diamond, and their differences were worse than predicting none (1.04 against 0.54 J/m²). The dipole is unchecked. Where two metals' barriers were calculated to differ by 0.65 eV or more, the measured difference was typically a third of that, so a ranking of metals is the calculation's, and may not hold in real contacts. The 25 electron barriers that were calculated at 0.6 eV or less, with 1.5 eV or more for holes, were 0.5 eV too low on average. About a fifth of the library was added after this comparison: most of its magnets, ordered alloys and semimetals, every crystal of over 24 atoms, and those with Pr, Nd or a noble gas. Eleven electron barriers with those metals, seven of them Cr's, were then 0.77 eV off, or 0.43 without Cr on BN, which was 2.2 eV too low. Three more were stopped unfinished.", "properties": {"electron barrier": {"bar": "missed, with an error in a change of substrate of 0.63 eV, against a bar of 0.40 and 1.31 for predicting no change", "least_change_taken_as_resolved": "0.65 eV"}, "hole barrier": {"bar": "missed, with an error in a change of substrate of 0.80 eV, against a bar of 0.40 and 1.71 for predicting no change", "least_change_taken_as_resolved": "0.8 eV"}}, "failed": {"a barrier's change between two metals on one substrate": "an error of 0.44 eV, against a bar of 0.40 and 0.38 for predicting no change", "work of separation": "an error in a change of 1.04 J/m², against a bar of 0.45 and 0.54 for predicting no change"}}, "known_limit": "Against measurements of liquid metals on crystals with a gap, this method's works of separation did worse than predicting no change. They are those of ideal, clean faces, and can be many times the measured ones, above all on diamond, SiC and nitrides.", "warnings": ["Nothing tests how far the two crystals would react in time, or whether this interface could be grown. Other faces, endings or oxygen contents can give very different values."], "caution": "Some of these results are doubtful; see the notes after them.", "substrate": {"formula": "CuAlO2", "space_group": "P6_3/mmc", "lattice_lengths_A": [2.834, 2.834, 11.297], "face": "(10-10)", "cells_in_the_ending": 1, "outer_planes_before_relaxing": "CuO₂, Al₂ at 0.8 Å, CuO₂ at 1.6 Å, CuO₂ at 2.5 Å", "on_the_relaxed_bare_face": "each element's outermost atom lies at a depth of 0.0 Å for Cu, 0.0 Å for O and 0.8 Å for Al", "hse06_gap_eV": 3.5, "r2scan_rvv10_gap_without_spin_orbit_coupling_eV": 2.26, "spin_orbit_coupling_included": true, "bare_ionisation_energy_eV": 6.17, "bare_electron_affinity_eV": 2.67}, "film": {"formula": "ZrRh3", "space_group": "Pm-3m", "lattice_lengths_A": [3.922, 3.922, 3.922], "face": "(100)", "cells_in_the_ending": 1, "outer_planes_before_relaxing": "ZrRh, Rh₂ at 2.0 Å", "on_the_relaxed_bare_face": "each element's outermost atom lies at a depth of 0.0 Å for Rh and 0.0 Å for Zr", "note": "The lattice lengths are the unstrained crystal's, and the bare levels the strained film's.", "bare_work_function_eV": 4.54}, "fit": "4 cells of ZrRh₃(100) on 2 of CuAlO₂(10-10), with [011] along [1-210], in 64.0 Å² and 176 atoms; the film is strained by +2.2% and +1.8% in the plane and −1.9% along its normal", "values": {"electron_barrier_eV": 1.75, "hole_barrier_eV": 1.75, "work_of_separation_J_per_m2": 2.22, "shortest_distance_across_A": 2.11, "interface_dipole_eV": 0.12}, "standard_errors": {}, "definitions": {"electron_barrier_eV": "The substrate's conduction edge less the Fermi level.", "hole_barrier_eV": "The Fermi level less the substrate's valence edge.", "work_of_separation_J_per_m2": "The energy to part the interface into two relaxed slabs, with the film still strained.", "shortest_distance_across_A": "The shortest distance between an atom of the substrate and one of the film.", "interface_dipole_eV": "How far joining raises the film's levels against the substrate's, from where a common vacuum level puts them."}, "search": ["the learned potential PET-MAD, with D3's dispersion, relaxed 32 placings of 2 pairs of endings, and has a work of separation of 2.29 J/m² for this one", "CuAlO₂ ends, before relaxing and in one cell of its face, in CuO₂, Al₂ at 0.8 Å, CuO₂ at 1.6 Å, CuO₂ at 2.5 Å", "ZrRh₃ ends, before relaxing and in one cell of its face, in ZrRh, Rh₂ at 2.0 Å"], "other_endings": ["in the same DFT with ZrRh₃ ending in Rh₂, ZrRh at 2.0 Å, which ranks 0.95 J/m² behind: electron barrier 1.50 eV, hole barrier 2.00 eV, dipole +0.61 eV and work of separation 1.26 J/m², with a bare work function of 4.79 eV for ZrRh₃ and Rh–O nearest across (its joined cell's furthest atom, of Cu, moved 0.24 Å)"], "bonding": "shortest distance across 2.11 Å (Zr–O, the film's atom first); contacts within 1.17 times their covalent radii and 0.7 Å of both atoms' shortest: Zr–O 6.2 per nm² at 2.11–2.19 Å, Rh–O 6.2 per nm² at 2.15–2.33 Å, Rh–Cu 9.4 per nm² at 2.56–2.59 Å, Zr–Cu 9.4 per nm² at 2.77–2.78 Å", "structure": {"cell_A": [[5.667, 0.0, 0.0], [0.0, 11.297, 0.0], [0.0, 0.0, 43.2]], "symbols": "Cu O O Al Al Cu O O Cu O O Al Al Cu O O Cu O O Al Al Cu O O Cu O O Al Al Cu O O Cu O O Al Al Cu O O Cu O O Al Al Cu O O Cu O O Al Al Cu O O Cu O O Al Al Cu O O Cu O O Al Al Cu O O Cu O O Al Al Cu O O Cu O O Al Al Cu O O Cu O O Al Al Cu O O Cu O O Al Al Cu O O Cu O O Al Al Cu O O Cu O O Al Al Cu O O Cu O O Al Al Cu O O Rh Rh Zr Rh Rh Rh Zr Rh Rh Rh Zr Rh Rh Rh Zr Rh Rh Rh Zr Rh Rh Rh Zr Rh Rh Rh Zr Rh Rh Rh Zr Rh Rh Rh Zr Rh Rh Rh Zr Rh Rh Rh Zr Rh Rh Rh Zr Rh", "substrate_atoms": 128, "positions_from_the_learned_potential_A": [[0.0, 2.82, 6.53], [5.67, 0.96, 6.56], [5.66, 4.68, 6.57], [1.42, 0.2, 7.38], [1.42, 5.44, 7.38], [2.83, 8.47, 8.19], [2.83, 10.34, 8.09], [2.83, 6.6, 8.09], [1.42, 2.82, 9.07], [1.42, 0.97, 9.07], [1.42, 4.68, 9.07], [5.67, 11.27, 9.83], [5.67, 5.67, 9.83], [1.42, 8.47, 10.63], [1.42, 10.32, 10.64], [1.42, 6.62, 10.64], [0.0, 2.82, 11.47], [0.0, 0.96, 11.47], [5.67, 4.69, 11.47], [1.42, 0.0, 12.29], [1.42, 5.65, 12.29], [2.83, 8.47, 13.11], [2.83, 10.33, 13.11], [2.83, 6.61, 13.11], [1.42, 2.82, 13.93], [1.42, 0.96, 13.93], [1.42, 4.69, 13.93], [0.0, 0.0, 14.74], [0.0, 5.65, 14.74], [1.42, 8.47, 15.56], [1.42, 10.33, 15.56], [1.42, 6.61, 15.56], [0.0, 2.82, 16.38], [0.0, 0.96, 16.38], [0.0, 4.69, 16.38], [1.42, 0.0, 17.2], [1.42, 5.65, 17.2], [2.83, 8.47, 18.02], [2.83, 10.33, 18.02], [2.83, 6.61, 18.02], [1.42, 2.82, 18.83], [1.42, 0.96, 18.83], [1.42, 4.69, 18.83], [0.0, 0.0, 19.65], [0.0, 5.65, 19.65], [1.42, 8.47, 20.52], [1.42, 10.32, 20.5], [1.42, 6.62, 20.5], [0.0, 2.82, 21.22], [0.0, 0.96, 21.26], [0.0, 4.69, 21.26], [1.42, 0.06, 22.1], [1.42, 5.59, 22.1], [2.82, 8.48, 23.03], [2.84, 10.39, 23.03], [2.83, 6.56, 23.03], [1.23, 2.82, 24.93], [1.42, 1.17, 23.6], [1.42, 4.46, 23.62], [0.02, 0.31, 24.48], [0.01, 5.31, 24.5], [0.13, 8.48, 25.47], [1.45, 11.04, 25.56], [1.46, 5.73, 25.64], [2.83, 2.82, 6.53], [2.83, 0.96, 6.56], [2.83, 4.68, 6.57], [4.25, 0.2, 7.38], [4.25, 5.44, 7.38], [5.66, 8.47, 8.19], [5.67, 10.34, 8.09], [5.66, 6.6, 8.09], [4.25, 2.82, 9.07], [4.25, 0.97, 9.07], [4.25, 4.68, 9.07], [2.83, 11.27, 9.83], [2.83, 5.67, 9.83], [4.25, 8.47, 10.63], [4.25, 10.32, 10.64], [4.25, 6.62, 10.64], [2.83, 2.82, 11.47], [2.83, 0.96, 11.47], [2.83, 4.69, 11.47], [4.25, 0.0, 12.29], [4.25, 5.65, 12.29], [5.67, 8.47, 13.11], [5.67, 10.33, 13.11], [5.67, 6.61, 13.11], [4.25, 2.82, 13.93], [4.25, 0.96, 13.93], [4.25, 4.69, 13.93], [2.83, 0.0, 14.74], [2.83, 5.65, 14.74], [4.25, 8.47, 15.56], [4.25, 10.33, 15.56], [4.25, 6.61, 15.56], [2.83, 2.82, 16.38], [2.83, 0.96, 16.38], [2.83, 4.69, 16.38], [4.25, 0.0, 17.2], [4.25, 5.65, 17.2], [5.67, 8.47, 18.02], [5.67, 10.33, 18.02], [5.67, 6.61, 18.02], [4.25, 2.82, 18.83], [4.25, 0.96, 18.83], [4.25, 4.69, 18.83], [2.83, 0.0, 19.65], [2.83, 5.65, 19.65], [4.25, 8.47, 20.52], [4.25, 10.32, 20.5], [4.25, 6.62, 20.5], [2.84, 2.83, 21.22], [2.84, 0.96, 21.26], [2.83, 4.69, 21.26], [4.25, 0.06, 22.1], [4.25, 5.59, 22.1], [5.66, 8.47, 23.03], [5.66, 10.38, 23.03], [0.01, 6.56, 23.03], [4.07, 2.83, 24.93], [4.26, 1.19, 23.62], [4.25, 4.49, 23.6], [2.84, 0.34, 24.5], [2.86, 5.35, 24.48], [2.96, 8.48, 25.47], [4.29, 11.21, 25.64], [4.28, 5.9, 25.56], [0.11, 11.3, 36.67], [0.12, 2.82, 36.66], [4.37, 1.42, 34.87], [1.53, 1.41, 34.9], [0.11, 0.0, 32.96], [0.11, 2.83, 32.96], [4.36, 1.43, 31.06], [1.53, 1.42, 31.04], [0.11, 0.02, 29.13], [0.11, 2.83, 29.1], [4.36, 1.39, 27.25], [1.54, 1.51, 27.13], [0.11, 5.65, 36.67], [0.12, 8.47, 36.66], [4.37, 7.06, 34.87], [1.53, 7.06, 34.9], [0.11, 5.65, 32.96], [0.11, 8.48, 32.96], [4.36, 7.06, 31.07], [1.53, 7.05, 31.05], [0.12, 5.63, 29.13], [0.11, 8.48, 29.17], [4.36, 7.01, 27.33], [1.52, 7.18, 27.24], [2.95, 2.82, 36.67], [2.95, 5.65, 36.66], [1.53, 4.24, 34.87], [4.37, 4.24, 34.9], [2.95, 2.83, 32.96], [2.95, 5.65, 32.96], [1.53, 4.23, 31.06], [4.37, 4.23, 31.04], [2.95, 2.82, 29.1], [2.94, 5.63, 29.13], [1.53, 4.26, 27.25], [4.37, 4.14, 27.13], [2.95, 8.47, 36.67], [2.95, 0.0, 36.66], [1.53, 9.89, 34.87], [4.37, 9.89, 34.9], [2.95, 8.48, 32.96], [2.95, 0.0, 32.96], [1.53, 9.9, 31.07], [4.37, 9.9, 31.05], [2.95, 8.47, 29.17], [2.95, 0.02, 29.13], [1.52, 9.94, 27.33], [4.36, 9.77, 27.24]], "relaxed_positions_A": [[0.0, 2.82, 6.53], [5.67, 0.96, 6.56], [5.66, 4.68, 6.57], [1.42, 0.2, 7.38], [1.42, 5.44, 7.38], [2.83, 8.47, 8.19], [2.83, 10.34, 8.09], [2.83, 6.6, 8.09], [1.42, 2.82, 9.07], [1.42, 0.97, 9.07], [1.42, 4.68, 9.07], [5.67, 11.27, 9.83], [5.67, 5.67, 9.83], [1.42, 8.47, 10.63], [1.42, 10.32, 10.64], [1.42, 6.62, 10.64], [0.0, 2.82, 11.47], [0.0, 0.96, 11.47], [5.67, 4.69, 11.47], [1.42, 0.0, 12.29], [1.42, 5.65, 12.29], [2.83, 8.47, 13.11], [2.83, 10.33, 13.11], [2.83, 6.61, 13.11], [1.42, 2.82, 13.93], [1.42, 0.96, 13.93], [1.42, 4.69, 13.93], [0.0, 0.0, 14.74], [0.0, 5.65, 14.74], [1.42, 8.47, 15.56], [1.42, 10.33, 15.56], [1.42, 6.61, 15.56], [0.0, 2.82, 16.38], [0.0, 0.96, 16.38], [0.0, 4.69, 16.38], [1.42, 0.0, 17.2], [1.42, 5.65, 17.2], [2.83, 8.47, 18.02], [2.83, 10.33, 18.02], [2.83, 6.61, 18.02], [1.42, 2.82, 18.83], [1.42, 0.96, 18.83], [1.42, 4.69, 18.83], [0.0, 0.0, 19.65], [0.0, 5.65, 19.65], [1.42, 8.47, 20.5], [1.42, 10.32, 20.5], [1.42, 6.62, 20.5], [0.0, 2.82, 21.2], [0.01, 0.96, 21.26], [0.01, 4.68, 21.26], [1.43, 0.06, 22.11], [1.42, 5.58, 22.11], [2.84, 8.47, 23.02], [2.85, 10.39, 23.03], [2.84, 6.56, 23.02], [1.4, 2.82, 24.9], [1.43, 1.16, 23.61], [1.43, 4.47, 23.62], [0.03, 0.31, 24.48], [0.01, 5.33, 24.49], [0.07, 8.48, 25.48], [1.44, 11.03, 25.55], [1.44, 5.72, 25.64], [2.83, 2.82, 6.53], [2.83, 0.96, 6.56], [2.83, 4.68, 6.57], [4.25, 0.2, 7.38], [4.25, 5.44, 7.38], [5.66, 8.47, 8.19], [5.67, 10.34, 8.09], [5.66, 6.6, 8.09], [4.25, 2.82, 9.07], [4.25, 0.97, 9.07], [4.25, 4.68, 9.07], [2.83, 11.27, 9.83], [2.83, 5.67, 9.83], [4.25, 8.47, 10.63], [4.25, 10.32, 10.64], [4.25, 6.62, 10.64], [2.83, 2.82, 11.47], [2.83, 0.96, 11.47], [2.83, 4.69, 11.47], [4.25, 0.0, 12.29], [4.25, 5.65, 12.29], [5.67, 8.47, 13.11], [5.67, 10.33, 13.11], [5.67, 6.61, 13.11], [4.25, 2.82, 13.93], [4.25, 0.96, 13.93], [4.25, 4.69, 13.93], [2.83, 0.0, 14.74], [2.83, 5.65, 14.74], [4.25, 8.47, 15.56], [4.25, 10.33, 15.56], [4.25, 6.61, 15.56], [2.83, 2.82, 16.38], [2.83, 0.96, 16.38], [2.83, 4.69, 16.38], [4.25, 0.0, 17.2], [4.25, 5.65, 17.2], [5.67, 8.47, 18.02], [5.67, 10.33, 18.02], [5.67, 6.61, 18.02], [4.25, 2.82, 18.83], [4.25, 0.96, 18.83], [4.25, 4.69, 18.83], [2.83, 0.0, 19.65], [2.83, 5.65, 19.65], [4.25, 8.47, 20.5], [4.25, 10.32, 20.5], [4.25, 6.62, 20.5], [2.84, 2.82, 21.2], [2.84, 0.96, 21.26], [2.84, 4.69, 21.26], [4.26, 0.06, 22.11], [4.26, 5.59, 22.11], [5.67, 8.47, 23.02], [5.67, 10.39, 23.02], [0.02, 6.56, 23.03], [4.24, 2.83, 24.9], [4.26, 1.18, 23.62], [4.26, 4.49, 23.61], [2.84, 0.32, 24.49], [2.86, 5.34, 24.48], [2.9, 8.47, 25.48], [4.28, 11.23, 25.64], [4.27, 5.92, 25.55], [0.06, 11.3, 36.68], [0.07, 2.82, 36.67], [4.31, 1.41, 34.88], [1.48, 1.41, 34.91], [0.06, 0.0, 32.97], [0.06, 2.83, 32.97], [4.31, 1.43, 31.06], [1.48, 1.42, 31.05], [0.05, 0.02, 29.11], [0.06, 2.83, 29.08], [4.31, 1.38, 27.27], [1.47, 1.49, 27.09], [0.06, 5.65, 36.68], [0.07, 8.47, 36.67], [4.31, 7.06, 34.88], [1.48, 7.06, 34.91], [0.06, 5.65, 32.97], [0.06, 8.47, 32.97], [4.31, 7.05, 31.07], [1.48, 7.05, 31.07], [0.07, 5.63, 29.11], [0.06, 8.48, 29.17], [4.31, 7.0, 27.36], [1.48, 7.18, 27.22], [2.9, 2.82, 36.68], [2.9, 5.65, 36.67], [1.48, 4.24, 34.88], [4.31, 4.24, 34.91], [2.9, 2.83, 32.97], [2.9, 5.65, 32.97], [1.48, 4.22, 31.06], [4.31, 4.23, 31.05], [2.89, 2.82, 29.08], [2.89, 5.63, 29.11], [1.47, 4.27, 27.27], [4.31, 4.16, 27.09], [2.9, 8.47, 36.68], [2.9, -0.0, 36.67], [1.48, 9.89, 34.88], [4.31, 9.88, 34.91], [2.9, 8.47, 32.97], [2.9, 0.0, 32.97], [1.48, 9.9, 31.07], [4.31, 9.9, 31.07], [2.9, 8.47, 29.17], [2.9, 0.02, 29.11], [1.48, 9.94, 27.36], [4.31, 9.77, 27.22]], "largest_force_eV_per_A": 0.016}, "notes_on_the_results": {"warnings": ["The joined cell has rearranged, moving an atom of Cu in CuAlO₂ by 1.4 Å, and another search could end elsewhere.", "The crystals have begun to react or mix, and the values include that. These atoms have lost at least half of their shortest bonds to their own crystal, and are bonded to the other: 2 Cu of CuAlO₂ (from O to Rh)."]}, "run_times": ["structure search with the learned potential PET-MAD and D3 (176 atoms): 641 s on 16 vCPUs (AMD EPYC).", "r²SCAN+rVV10 potentials and edges of a bulk crystal in our DFT code (8 atoms): 6 s on 16 vCPUs (Intel Xeon).", "HSE06 band edges of a bulk crystal in our DFT code (8 atoms): 10 s on 16 vCPUs (Intel Xeon).", "r²SCAN+rVV10 relaxation of a slab in our DFT code, 5 runs (48 to 176 atoms): 24 to 1,090 s each on 16 vCPUs (AMD EPYC, Intel Xeon).", "r²SCAN+rVV10 single point of a slab in our DFT code, 2 runs (176 atoms): 271 to 382 s each on 60 vCPUs (Intel Xeon).", "r²SCAN+rVV10 single point of a slab in our DFT code, 3 runs (48 to 128 atoms): 22 to 165 s each on 16 vCPUs (AMD EPYC)."]}